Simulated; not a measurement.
{"series": "Guests on sites of W at the top of the slip by 1/2[1 1 -1] on (1 1 2) in bcc W", "what_changes": "the guest", "about": "These values are gathered from the members' own records, and the series may have further members that aren't given here. A pair of members is compared in the methods that have both. The methods disagree on it if two put it in opposite orders, each by more than any stated margin, and it's otherwise too close to tell if one is within that margin. Signs are counted likewise. A percentage is null where the mean size is within the margin. Agreement between methods doesn't show that they're right.", "quantities": [{"quantity": "the segregation energy on the site nearest the fault's middle, in eV", "methods_and_checks": ["Each energy is against a site far from the fault, and is negative where the fault binds the guest. r²SCAN relaxed a member in our DFT code, with plane waves and PAW, and any other functional is a single point on that structure, scaled to its own volume but for HSE06 and TASK. These segregation energies haven't been checked against measurements."], "members": [{"member": "Li on a site of W", "r2SCAN": -0.697, "PBEsol": -0.566, "RPBE": -0.563}, {"member": "Be on a site of W", "note": "The two farthest sites differ by 0.026 eV, or 3% of the largest energy near the fault, so the reference is that uncertain.", "r2SCAN": -1.034, "PBEsol": -0.942, "RPBE": -0.925}, {"member": "Mg on a site of W", "r2SCAN": -0.551, "PBEsol": -0.467, "RPBE": -0.467}, {"member": "Al on a site of W", "r2SCAN": -0.654, "PBEsol": -0.611, "RPBE": -0.604}, {"member": "Si on a site of W", "r2SCAN": -1.187, "PBEsol": -1.114, "RPBE": -1.116}, {"member": "P on a site of W", "r2SCAN": -1.854, "PBEsol": -1.651, "RPBE": -1.659}, {"member": "S on a site of W", "note": "The guest lies 0.4 Å off its site at the reference, and not every direction was tried at each site. ", "r2SCAN": -2.014, "PBEsol": -1.724, "RPBE": -1.678}, {"member": "Ca on a site of W", "r2SCAN": -1.063, "PBEsol": -0.841, "RPBE": -0.893}, {"member": "Sc on a site of W", "r2SCAN": -0.341, "PBEsol": -0.21, "RPBE": -0.25}, {"member": "Ti on a site of W", "r2SCAN": 0.05, "PBEsol": 0.122, "RPBE": 0.087}, {"member": "V on a site of W", "r2SCAN": 0.055, "PBEsol": 0.08, "RPBE": 0.069, "r2SCAN in VASP": 0.052}, {"member": "Cr on a site of W", "r2SCAN": -0.262, "PBEsol": -0.272, "RPBE": -0.249}, {"member": "Mn on a site of W", "note": "In PBEsol the largest moments at the main sites are 1.99, 1.99 and 2.03 μB, unlike r²SCAN's, so its energies are of another magnetic state.", "r2SCAN": -0.531, "PBEsol": -0.496, "RPBE": -0.475}, {"member": "Fe on a site of W", "r2SCAN": -0.598, "PBEsol": -0.66, "RPBE": -0.584}, {"member": "Co on a site of W", "note": "The two farthest sites differ by 0.027 eV, or 3% of the largest energy near the fault, so the reference is that uncertain. In PBEsol the largest moments at the main sites are 1.46, 0.68 and 1.1 μB, unlike r²SCAN's, so its energies are of another magnetic state.", "r2SCAN": -0.797, "PBEsol": -1.014, "RPBE": -0.874}, {"member": "Ni on a site of W", "r2SCAN": -1.172, "PBEsol": -1.135, "RPBE": -1.06}, {"member": "Cu on a site of W", "note": "The two farthest sites differ by 0.031 eV, or 3% of the largest energy near the fault, so the reference is that uncertain.", "r2SCAN": -1.048, "PBEsol": -0.988, "RPBE": -0.939}, {"member": "Zn on a site of W", "note": "The two farthest sites differ by 0.028 eV, or 3% of the largest energy near the fault, so the reference is that uncertain.", "r2SCAN": -0.924, "PBEsol": -0.859, "RPBE": -0.824}, {"member": "Ga on a site of W", "r2SCAN": -1.007, "PBEsol": -0.947, "RPBE": -0.918}, {"member": "Ge on a site of W", "r2SCAN": -1.304, "PBEsol": -1.219, "RPBE": -1.198}, {"member": "As on a site of W", "r2SCAN": -1.661, "PBEsol": -1.496, "RPBE": -1.478}, {"member": "Se on a site of W", "r2SCAN": -1.782, "PBEsol": -1.536, "RPBE": -1.501}, {"member": "Y on a site of W", "r2SCAN": -1.072, "PBEsol": -0.866, "RPBE": -0.893}, {"member": "Zr on a site of W", "r2SCAN": -0.393, "PBEsol": -0.272, "RPBE": -0.287}, {"member": "Nb on a site of W", "r2SCAN": -0.037, "PBEsol": 0.02, "RPBE": 0.01}, {"member": "Mo on a site of W", "r2SCAN": -0.079, "PBEsol": -0.064, "RPBE": -0.066}, {"member": "Ru on a site of W", "r2SCAN": -0.977, "PBEsol": -0.939, "RPBE": -0.918, "r2SCAN in VASP": -0.978}, {"member": "Rh on a site of W", "r2SCAN": -1.286, "PBEsol": -1.224, "RPBE": -1.189}, {"member": "Pd on a site of W", "r2SCAN": -1.317, "PBEsol": -1.255, "RPBE": -1.215}, {"member": "Ag on a site of W", "note": "The two farthest sites differ by 0.030 eV, or 3% of the largest energy near the fault, so the reference is that uncertain.", "r2SCAN": -1.191, "PBEsol": -1.118, "RPBE": -1.087}, {"member": "Cd on a site of W", "note": "The two farthest sites differ by 0.029 eV, or 3% of the largest energy near the fault, so the reference is that uncertain.", "r2SCAN": -1.043, "PBEsol": -0.978, "RPBE": -0.952}, {"member": "In on a site of W", "r2SCAN": -1.008, "PBEsol": -0.967, "RPBE": -0.938}, {"member": "Sn on a site of W", "r2SCAN": -1.126, "PBEsol": -1.096, "RPBE": -1.066}, {"member": "Sb on a site of W", "r2SCAN": -1.377, "PBEsol": -1.328, "RPBE": -1.303}, {"member": "Te on a site of W", "r2SCAN": -1.683, "PBEsol": -1.567, "RPBE": -1.546}, {"member": "La on a site of W", "r2SCAN": -1.982, "PBEsol": -1.664, "RPBE": -1.738}, {"member": "Hf on a site of W", "r2SCAN": -0.242, "PBEsol": -0.157, "RPBE": -0.187}, {"member": "Ta on a site of W", "r2SCAN": 0.033, "PBEsol": 0.068, "RPBE": 0.055}, {"member": "Re on a site of W", "r2SCAN": -0.339, "PBEsol": -0.352, "RPBE": -0.342}, {"member": "Os on a site of W", "r2SCAN": -0.883, "PBEsol": -0.871, "RPBE": -0.854}, {"member": "Ir on a site of W", "r2SCAN": -1.338, "PBEsol": -1.291, "RPBE": -1.259, "r2SCAN in VASP": -1.346}, {"member": "Pt on a site of W", "r2SCAN": -1.508, "PBEsol": -1.455, "RPBE": -1.409}, {"member": "Au on a site of W", "note": "The two farthest sites differ by 0.030 eV, or 2% of the largest energy near the fault, so the reference is that uncertain.", "r2SCAN": -1.476, "PBEsol": -1.412, "RPBE": -1.364}, {"member": "Pb on a site of W", "r2SCAN": -1.51, "PBEsol": -1.442, "RPBE": -1.409}, {"member": "Bi on a site of W", "r2SCAN": -1.718, "PBEsol": -1.634, "RPBE": -1.602}], "agreement": {"margin": 0.01, "all methods": {"on_each_member's_sign": {"agree": 44, "disagree": 1}, "on_each_pair's_order": {"agree": 936, "disagree": 37, "too_close_to_tell": 17}}, "PBEsol against r2SCAN": {"on_each_member's_sign": {"agree": 44, "disagree": 1}, "on_each_pair's_order": {"agree": 939, "disagree": 36, "too_close_to_tell": 15}, "mean_difference": 0.0782, "mean_absolute_difference_as_percent_of_the_mean_size": 9.3, "mean_absolute_difference_in_changes_between_members_as_percent_of_their_mean_size": 13.7}, "RPBE against r2SCAN": {"on_each_member's_sign": {"agree": 44, "disagree": 0, "too_close_to_tell": 1}, "on_each_pair's_order": {"agree": 952, "disagree": 22, "too_close_to_tell": 16}, "mean_difference": 0.0949, "mean_absolute_difference_as_percent_of_the_mean_size": 10.0, "mean_absolute_difference_in_changes_between_members_as_percent_of_their_mean_size": 11.8}, "r2SCAN in VASP against r2SCAN": {"on_each_member's_sign": {"agree": 3, "disagree": 0}, "on_each_pair's_order": {"agree": 3, "disagree": 0}, "mean_difference": -0.004, "mean_absolute_difference_as_percent_of_the_mean_size": 0.5, "mean_absolute_difference_in_changes_between_members_as_percent_of_their_mean_size": 0.5}}}, {"quantity": "the segregation energy on the next site, 2.0 Å from the fault's middle, in eV", "methods_and_checks": ["Each energy is against a site far from the fault, and is negative where the fault binds the guest. r²SCAN relaxed a member in our DFT code, with plane waves and PAW, and any other functional is a single point on that structure, scaled to its own volume but for HSE06 and TASK. These segregation energies haven't been checked against measurements."], "members": [{"member": "Li on a site of W", "r2SCAN": -0.18, "PBEsol": -0.077, "RPBE": -0.095}, {"member": "Be on a site of W", "note": "The two farthest sites differ by 0.026 eV, or 3% of the largest energy near the fault, so the reference is that uncertain.", "r2SCAN": -0.201, "PBEsol": -0.128, "RPBE": -0.137}, {"member": "Mg on a site of W", "r2SCAN": -0.144, "PBEsol": -0.078, "RPBE": -0.092}, {"member": "Al on a site of W", "r2SCAN": -0.123, "PBEsol": -0.088, "RPBE": -0.093}, {"member": "Si on a site of W", "r2SCAN": -0.224, "PBEsol": -0.19, "RPBE": -0.196}, {"member": "P on a site of W", "r2SCAN": -0.422, "PBEsol": -0.324, "RPBE": -0.34}, {"member": "S on a site of W", "note": "The guest lies 0.4 Å off its site at the reference, and not every direction was tried at each site. ", "r2SCAN": -0.867, "PBEsol": -0.614, "RPBE": -0.685}, {"member": "Ca on a site of W", "r2SCAN": -0.297, "PBEsol": -0.172, "RPBE": -0.216}, {"member": "Sc on a site of W", "r2SCAN": -0.014, "PBEsol": 0.062, "RPBE": 0.031}, {"member": "Ti on a site of W", "r2SCAN": 0.121, "PBEsol": 0.167, "RPBE": 0.142}, {"member": "V on a site of W", "r2SCAN": 0.107, "PBEsol": 0.126, "RPBE": 0.112, "r2SCAN in VASP": 0.105}, {"member": "Cr on a site of W", "r2SCAN": -0.053, "PBEsol": -0.05, "RPBE": -0.052}, {"member": "Mn on a site of W", "note": "In PBEsol the largest moments at the main sites are 1.99, 1.99 and 2.03 μB, unlike r²SCAN's, so its energies are of another magnetic state.", "r2SCAN": -0.271, "PBEsol": -0.235, "RPBE": -0.235}, {"member": "Fe on a site of W", "r2SCAN": -0.257, "PBEsol": -0.279, "RPBE": -0.252}, {"member": "Co on a site of W", "note": "The two farthest sites differ by 0.027 eV, or 3% of the largest energy near the fault, so the reference is that uncertain. In PBEsol the largest moments at the main sites are 1.46, 0.68 and 1.1 μB, unlike r²SCAN's, so its energies are of another magnetic state.", "r2SCAN": -0.375, "PBEsol": -0.457, "RPBE": -0.402}, {"member": "Ni on a site of W", "r2SCAN": -0.594, "PBEsol": -0.544, "RPBE": -0.528}, {"member": "Cu on a site of W", "note": "The two farthest sites differ by 0.031 eV, or 3% of the largest energy near the fault, so the reference is that uncertain.", "r2SCAN": -0.472, "PBEsol": -0.403, "RPBE": -0.4}, {"member": "Zn on a site of W", "note": "The two farthest sites differ by 0.028 eV, or 3% of the largest energy near the fault, so the reference is that uncertain.", "r2SCAN": -0.304, "PBEsol": -0.241, "RPBE": -0.244}, {"member": "Ga on a site of W", "r2SCAN": -0.269, "PBEsol": -0.223, "RPBE": -0.224}, {"member": "Ge on a site of W", "r2SCAN": -0.332, "PBEsol": -0.286, "RPBE": -0.287}, {"member": "As on a site of W", "r2SCAN": -0.442, "PBEsol": -0.366, "RPBE": -0.368}, {"member": "Se on a site of W", "r2SCAN": -0.566, "PBEsol": -0.454, "RPBE": -0.466}, {"member": "Y on a site of W", "r2SCAN": -0.317, "PBEsol": -0.212, "RPBE": -0.236}, {"member": "Zr on a site of W", "r2SCAN": -0.069, "PBEsol": -0.007, "RPBE": -0.022}, {"member": "Nb on a site of W", "r2SCAN": 0.03, "PBEsol": 0.06, "RPBE": 0.052}, {"member": "Mo on a site of W", "r2SCAN": -0.039, "PBEsol": -0.033, "RPBE": -0.034}, {"member": "Ru on a site of W", "r2SCAN": -0.625, "PBEsol": -0.586, "RPBE": -0.578, "r2SCAN in VASP": -0.627}, {"member": "Rh on a site of W", "r2SCAN": -0.833, "PBEsol": -0.766, "RPBE": -0.753}, {"member": "Pd on a site of W", "r2SCAN": -0.839, "PBEsol": -0.774, "RPBE": -0.758}, {"member": "Ag on a site of W", "note": "The two farthest sites differ by 0.030 eV, or 3% of the largest energy near the fault, so the reference is that uncertain.", "r2SCAN": -0.692, "PBEsol": -0.62, "RPBE": -0.609}, {"member": "Cd on a site of W", "note": "The two farthest sites differ by 0.029 eV, or 3% of the largest energy near the fault, so the reference is that uncertain.", "r2SCAN": -0.512, "PBEsol": -0.45, "RPBE": -0.443}, {"member": "In on a site of W", "r2SCAN": -0.435, "PBEsol": -0.392, "RPBE": -0.385}, {"member": "Sn on a site of W", "r2SCAN": -0.446, "PBEsol": -0.416, "RPBE": -0.407}, {"member": "Sb on a site of W", "r2SCAN": -0.52, "PBEsol": -0.486, "RPBE": -0.479}, {"member": "Te on a site of W", "r2SCAN": -0.634, "PBEsol": -0.573, "RPBE": -0.571}, {"member": "La on a site of W", "r2SCAN": -0.806, "PBEsol": -0.653, "RPBE": -0.685}, {"member": "Hf on a site of W", "r2SCAN": -0.018, "PBEsol": 0.031, "RPBE": 0.008}, {"member": "Ta on a site of W", "r2SCAN": 0.053, "PBEsol": 0.075, "RPBE": 0.064}, {"member": "Re on a site of W", "r2SCAN": -0.207, "PBEsol": -0.214, "RPBE": -0.206}, {"member": "Os on a site of W", "r2SCAN": -0.548, "PBEsol": -0.534, "RPBE": -0.522}, {"member": "Ir on a site of W", "r2SCAN": -0.855, "PBEsol": -0.8, "RPBE": -0.786, "r2SCAN in VASP": -0.86}, {"member": "Pt on a site of W", "r2SCAN": -0.962, "PBEsol": -0.899, "RPBE": -0.879}, {"member": "Au on a site of W", "note": "The two farthest sites differ by 0.030 eV, or 2% of the largest energy near the fault, so the reference is that uncertain.", "r2SCAN": -0.904, "PBEsol": -0.839, "RPBE": -0.816}, {"member": "Pb on a site of W", "r2SCAN": -0.66, "PBEsol": -0.609, "RPBE": -0.597}, {"member": "Bi on a site of W", "r2SCAN": -0.724, "PBEsol": -0.67, "RPBE": -0.66}], "agreement": {"margin": 0.01, "all methods": {"on_each_member's_sign": {"agree": 42, "disagree": 2, "too_close_to_tell": 1}, "on_each_pair's_order": {"agree": 938, "disagree": 30, "too_close_to_tell": 22}}, "PBEsol against r2SCAN": {"on_each_member's_sign": {"agree": 42, "disagree": 2, "too_close_to_tell": 1}, "on_each_pair's_order": {"agree": 938, "disagree": 30, "too_close_to_tell": 22}, "mean_difference": 0.056, "mean_absolute_difference_as_percent_of_the_mean_size": 14.9, "mean_absolute_difference_in_changes_between_members_as_percent_of_their_mean_size": 14.1}, "RPBE against r2SCAN": {"on_each_member's_sign": {"agree": 43, "disagree": 1, "too_close_to_tell": 1}, "on_each_pair's_order": {"agree": 951, "disagree": 15, "too_close_to_tell": 24}, "mean_difference": 0.0536, "mean_absolute_difference_as_percent_of_the_mean_size": 13.4, "mean_absolute_difference_in_changes_between_members_as_percent_of_their_mean_size": 11.5}, "r2SCAN in VASP against r2SCAN": {"on_each_member's_sign": {"agree": 3, "disagree": 0}, "on_each_pair's_order": {"agree": 3, "disagree": 0}, "mean_difference": -0.003, "mean_absolute_difference_as_percent_of_the_mean_size": 0.6, "mean_absolute_difference_in_changes_between_members_as_percent_of_their_mean_size": 0.3}}}]}